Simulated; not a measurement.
{"formula": "Gd2ZnO4", "space_group": "C2/m", "property": "band gap", "method": {"name": "HSE06, without phonons or spin–orbit coupling", "program": "dft"}, "notes": ["Whether the gap is direct is judged in the zone of the magnetic cell, which is twice as large as the crystal's primitive cell and folds its bands.", "HSE06 with spin–orbit coupling isn't set up here for magnets.", "The remaining notes are on the crystal's structure and ground state.", "r²SCAN can choose the wrong magnetic order, or give one to a crystal that really has none."], "caution": "The crystal's structure or ground state is in some doubt; see the notes after the results.", "values": {"band_gap_eV": 4.58, "gap_type": "direct", "least_direct_gap_eV": 4.58, "band_gap_with_spin_orbit_eV": null}, "structure": {"cell": {"a": 13.507, "b": 3.605, "c": 9.823, "beta": 120.53}, "sites": [["Gd", "4i", 0.1136, 0, 0.4515], ["Gd", "4i", 0.3444, 0, 0.1867], ["Zn", "4i", 0.3458, 0, 0.7865], ["O", "4i", 0.0796, 0, 0.6546], ["O", "4i", 0.2551, 0, 0.3655], ["O", "4i", 0.2966, 0, 0.9298], ["O", "4i", 0.4525, 0, 0.7212]], "relaxed_in": "r²SCAN", "starting_structure": "a guess, made by putting other elements into another crystal's structure, and relaxing or resizing it with learned potentials"}, "ground_state": {"method": "r²SCAN", "program": "dft", "energy_above_hull_meV_per_atom": 53, "band_gap_eV": 3.45, "magnetic_order": "antiferromagnetic", "kind_of_order_is_decided_in_this_method": false}, "notes_on_the_results": {"notes": ["The remaining notes are on the crystal's structure and ground state.", "The magnetic order is undecided, since the lowest states are too close to rank with confidence."], "on_the_method": {"known_error": "In our tests on crystals other than halides to which it gave 4 to 6 eV, HSE06 missed 14 measured band gaps by 0.4 eV on average, nearly always too narrow, and 28 edges of absorption by as much, either way."}}, "run_times": {"this_property": ["HSE06 single point with band energies (28 atoms, 18 k-points, bands at 6 k-points, spin-polarised): 74 s on 16 vCPUs (AMD EPYC)."]}}